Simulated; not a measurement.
{"series": "Wet etching by OH⁻, with 3 further water molecules: Si(SiH₃)(OH)R–SiH₃", "what_changes": "the group R on the centre", "about": "These values are gathered from the members' own records, and the series may have further members that aren't given here. A pair of members is compared in the methods that have both. The methods disagree on it if two put it in opposite orders, each by more than any stated margin, and it's otherwise too close to tell if one is within that margin. Signs are counted likewise. A percentage is null where the mean size is within the margin. Agreement between methods doesn't show that they're right.", "quantities": [{"quantity": "the free-energy barrier at 25 °C, in kJ/mol, as the largest rise from the separate reactants, their complex or an intermediate", "methods_and_checks": ["Each cluster is a free molecule, whose name gives the bond that breaks after a dash, or as atoms 1 and 2 of its SMILES, and one step's rate isn't a film's etch rate. The functionals' values are def2-TZVPD single points by PySCF 2.15.1, in SMD water unless another continuum is named, on B3LYP-D4's structures, which a learned potential proposed, and with B3LYP-D4's vibrations. Any CCSD(T) is Psi4 1.11's DLPNO, with MP2's correction to the basis limit and ωB97M-V's solvation. The separate reactants are the cluster alone, and the etchant with its waters, each at 1 mol/L but for water, which is pure. Every method's barrier is along the path whose top is the lowest found by ωB97M-V, though it may start from a minimum beside that path, and every method's highest free energy is on that same path, which needn't be the lowest by the other methods. These calculations missed their check against measurements. ωB97M-V's barriers are 13 kJ/mol (17%) off on average for molecules in water, and order 49 of 53 clearly different pairs rightly, but its differences are about as far off as the measured ones are large. Against films' etch rates it's 27 kJ/mol (30%) off for Si, Ge and their compounds, and 44 (54%) too low for metals' oxides. It orders only 24 of 35 clear pairs of films rightly, and wrongly makes nitride faster than silica in dilute HF, and Ge slower than Si in H₂O₂.", "Water's own path also runs in such a bath, so a barrier above water's doesn't mean that this etchant slows the step."], "members": [{"member": "Si(SiH₃)₂(OH)–SiH₃", "note": "Associative.", "ωB97M-V": 49.0, "PBE0-D3(BJ)": 56.6, "r²SCAN-D4": 54.0, "LC-ωPBE-D3(BJ)": 59.7, "CCSD(T)": 61.8, "ωB97M-V in C-PCM": 52.5}, {"member": "Si(SiH₃)(SnH₃)(OH)–SiH₃", "note": "Associative.", "ωB97M-V": 49.2, "PBE0-D3(BJ)": 56.9, "r²SCAN-D4": 52.8, "LC-ωPBE-D3(BJ)": 52.3, "ωB97M-V in C-PCM": 50.4}, {"member": "Si(SiH₃)(CH₃)(OH)–SiH₃", "note": "Associative. Its record lists a doubt.", "ωB97M-V": 52.8, "PBE0-D3(BJ)": 65.2, "r²SCAN-D4": 64.7, "LC-ωPBE-D3(BJ)": 70.6, "CCSD(T)": 61.1, "ωB97M-V in C-PCM": 52.8}, {"member": "Si(SiH₃)(NH₂)(OH)–SiH₃", "note": "Associative.", "ωB97M-V": 47.4, "PBE0-D3(BJ)": 52.8, "r²SCAN-D4": 51.6, "LC-ωPBE-D3(BJ)": 50.6, "CCSD(T)": 55.1, "ωB97M-V in C-PCM": 44.4}, {"member": "Si(OSiH₃)(SiH₃)(OH)–SiH₃", "note": "Associative.", "ωB97M-V": 50.5, "PBE0-D3(BJ)": 53.6, "r²SCAN-D4": 46.1, "LC-ωPBE-D3(BJ)": 53.9, "ωB97M-V in C-PCM": 47.5}, {"member": "Si(BH₃⁻)(SiH₃)(OH)–SiH₃", "note": "Associative. Its record lists a doubt.", "ωB97M-V": 73.6, "PBE0-D3(BJ)": 80.9, "r²SCAN-D4": 73.8, "LC-ωPBE-D3(BJ)": 86.4, "CCSD(T)": 82.6, "ωB97M-V in C-PCM": 70.1}, {"member": "Si(SiH₃)(PH₂)(OH)–SiH₃", "note": "Associative.", "ωB97M-V": 58.1, "PBE0-D3(BJ)": 65.5, "r²SCAN-D4": 61.7, "LC-ωPBE-D3(BJ)": 62.1, "CCSD(T)": 68.6, "ωB97M-V in C-PCM": 54.4}, {"member": "Si(AsH₂)(SiH₃)(OH)–SiH₃", "note": "Associative.", "ωB97M-V": 54.6, "PBE0-D3(BJ)": 61.3, "r²SCAN-D4": 56.2, "LC-ωPBE-D3(BJ)": 59.6, "ωB97M-V in C-PCM": 49.5}], "agreement": {"margin": 4.0, "all methods": {"on_each_member's_sign": {"agree": 8, "disagree": 0}, "on_each_pair's_order": {"agree": 11, "disagree": 1, "too_close_to_tell": 16}}, "PBE0-D3(BJ) against ωB97M-V": {"on_each_member's_sign": {"agree": 8, "disagree": 0}, "on_each_pair's_order": {"agree": 16, "disagree": 0, "too_close_to_tell": 12}, "mean_difference": 7.2, "mean_absolute_difference_as_percent_of_the_mean_size": 13.2, "mean_absolute_difference_in_changes_between_members_as_percent_of_their_mean_size": 32.1}, "r²SCAN-D4 against ωB97M-V": {"on_each_member's_sign": {"agree": 8, "disagree": 0}, "on_each_pair's_order": {"agree": 14, "disagree": 0, "too_close_to_tell": 14}, "mean_difference": 3.21, "mean_absolute_difference_as_percent_of_the_mean_size": 7.9, "mean_absolute_difference_in_changes_between_members_as_percent_of_their_mean_size": 59.0}, "LC-ωPBE-D3(BJ) against ωB97M-V": {"on_each_member's_sign": {"agree": 8, "disagree": 0}, "on_each_pair's_order": {"agree": 14, "disagree": 1, "too_close_to_tell": 13}, "mean_difference": 7.5, "mean_absolute_difference_as_percent_of_the_mean_size": 13.8, "mean_absolute_difference_in_changes_between_members_as_percent_of_their_mean_size": 70.3}, "ωB97M-V in C-PCM against ωB97M-V": {"on_each_member's_sign": {"agree": 8, "disagree": 0}, "on_each_pair's_order": {"agree": 11, "disagree": 0, "too_close_to_tell": 17}, "mean_difference": -1.7, "mean_absolute_difference_as_percent_of_the_mean_size": 5.3, "mean_absolute_difference_in_changes_between_members_as_percent_of_their_mean_size": 38.5}, "CCSD(T) against ωB97M-V": {"on_each_member's_sign": {"agree": 5, "disagree": 0}, "on_each_pair's_order": {"agree": 8, "disagree": 0, "too_close_to_tell": 2}, "mean_difference": 9.66, "mean_absolute_difference_as_percent_of_the_mean_size": 17.2, "mean_absolute_difference_in_changes_between_members_as_percent_of_their_mean_size": 20.2}}}, {"quantity": "the path's highest free energy above the separate reactants at 25 °C, in kJ/mol", "methods_and_checks": ["Each cluster is a free molecule, whose name gives the bond that breaks after a dash, or as atoms 1 and 2 of its SMILES, and one step's rate isn't a film's etch rate. The functionals' values are def2-TZVPD single points by PySCF 2.15.1, in SMD water unless another continuum is named, on B3LYP-D4's structures, which a learned potential proposed, and with B3LYP-D4's vibrations. Any CCSD(T) is Psi4 1.11's DLPNO, with MP2's correction to the basis limit and ωB97M-V's solvation. The separate reactants are the cluster alone, and the etchant with its waters, each at 1 mol/L but for water, which is pure. Every method's barrier is along the path whose top is the lowest found by ωB97M-V, though it may start from a minimum beside that path, and every method's highest free energy is on that same path, which needn't be the lowest by the other methods. These calculations missed their check against measurements. ωB97M-V's barriers are 13 kJ/mol (17%) off on average for molecules in water, and order 49 of 53 clearly different pairs rightly, but its differences are about as far off as the measured ones are large. Against films' etch rates it's 27 kJ/mol (30%) off for Si, Ge and their compounds, and 44 (54%) too low for metals' oxides. It orders only 24 of 35 clear pairs of films rightly, and wrongly makes nitride faster than silica in dilute HF, and Ge slower than Si in H₂O₂.", "Water's own path also runs in such a bath, so a barrier above water's doesn't mean that this etchant slows the step."], "members": [{"member": "Si(SiH₃)₂(OH)–SiH₃", "ωB97M-V": 33.7, "PBE0-D3(BJ)": 39.4, "r²SCAN-D4": 33.0, "LC-ωPBE-D3(BJ)": 48.6, "CCSD(T)": 42.9, "ωB97M-V in C-PCM": 32.9}, {"member": "Si(SiH₃)(SnH₃)(OH)–SiH₃", "ωB97M-V": 31.1, "PBE0-D3(BJ)": 36.5, "r²SCAN-D4": 29.0, "LC-ωPBE-D3(BJ)": 38.7, "ωB97M-V in C-PCM": 29.0}, {"member": "Si(SiH₃)(CH₃)(OH)–SiH₃", "ωB97M-V": 44.3, "PBE0-D3(BJ)": 54.7, "r²SCAN-D4": 51.9, "LC-ωPBE-D3(BJ)": 65.1, "CCSD(T)": 50.0, "ωB97M-V in C-PCM": 41.9}, {"member": "Si(SiH₃)(NH₂)(OH)–SiH₃", "ωB97M-V": 40.0, "PBE0-D3(BJ)": 42.6, "r²SCAN-D4": 36.2, "LC-ωPBE-D3(BJ)": 47.6, "CCSD(T)": 44.6, "ωB97M-V in C-PCM": 37.9}, {"member": "Si(OSiH₃)(SiH₃)(OH)–SiH₃", "ωB97M-V": 31.7, "PBE0-D3(BJ)": 33.5, "r²SCAN-D4": 22.8, "LC-ωPBE-D3(BJ)": 38.8, "ωB97M-V in C-PCM": 28.4}, {"member": "Si(BH₃⁻)(SiH₃)(OH)–SiH₃", "ωB97M-V": 73.6, "PBE0-D3(BJ)": 80.9, "r²SCAN-D4": 73.8, "LC-ωPBE-D3(BJ)": 86.4, "CCSD(T)": 82.6, "ωB97M-V in C-PCM": 70.1}, {"member": "Si(SiH₃)(PH₂)(OH)–SiH₃", "ωB97M-V": 40.4, "PBE0-D3(BJ)": 45.8, "r²SCAN-D4": 38.5, "LC-ωPBE-D3(BJ)": 48.0, "CCSD(T)": 46.3, "ωB97M-V in C-PCM": 33.5}, {"member": "Si(AsH₂)(SiH₃)(OH)–SiH₃", "ωB97M-V": 40.9, "PBE0-D3(BJ)": 45.6, "r²SCAN-D4": 37.3, "LC-ωPBE-D3(BJ)": 48.9, "ωB97M-V in C-PCM": 32.2}], "agreement": {"margin": 4.0, "all methods": {"on_each_member's_sign": {"agree": 8, "disagree": 0}, "on_each_pair's_order": {"agree": 14, "disagree": 0, "too_close_to_tell": 14}}, "PBE0-D3(BJ) against ωB97M-V": {"on_each_member's_sign": {"agree": 8, "disagree": 0}, "on_each_pair's_order": {"agree": 19, "disagree": 0, "too_close_to_tell": 9}, "mean_difference": 5.41, "mean_absolute_difference_as_percent_of_the_mean_size": 12.9, "mean_absolute_difference_in_changes_between_members_as_percent_of_their_mean_size": 22.7}, "r²SCAN-D4 against ωB97M-V": {"on_each_member's_sign": {"agree": 8, "disagree": 0}, "on_each_pair's_order": {"agree": 19, "disagree": 0, "too_close_to_tell": 9}, "mean_difference": -1.65, "mean_absolute_difference_as_percent_of_the_mean_size": 8.6, "mean_absolute_difference_in_changes_between_members_as_percent_of_their_mean_size": 37.8}, "LC-ωPBE-D3(BJ) against ωB97M-V": {"on_each_member's_sign": {"agree": 8, "disagree": 0}, "on_each_pair's_order": {"agree": 17, "disagree": 0, "too_close_to_tell": 11}, "mean_difference": 10.8, "mean_absolute_difference_as_percent_of_the_mean_size": 25.7, "mean_absolute_difference_in_changes_between_members_as_percent_of_their_mean_size": 38.8}, "ωB97M-V in C-PCM against ωB97M-V": {"on_each_member's_sign": {"agree": 8, "disagree": 0}, "on_each_pair's_order": {"agree": 15, "disagree": 0, "too_close_to_tell": 13}, "mean_difference": -3.73, "mean_absolute_difference_as_percent_of_the_mean_size": 8.9, "mean_absolute_difference_in_changes_between_members_as_percent_of_their_mean_size": 22.1}, "CCSD(T) against ωB97M-V": {"on_each_member's_sign": {"agree": 5, "disagree": 0}, "on_each_pair's_order": {"agree": 6, "disagree": 0, "too_close_to_tell": 4}, "mean_difference": 6.88, "mean_absolute_difference_as_percent_of_the_mean_size": 14.8, "mean_absolute_difference_in_changes_between_members_as_percent_of_their_mean_size": 14.9}}}]}